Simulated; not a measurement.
{"what": "One O atom of 5 eV hits amorphous SiO₂ with 1.4 free OH per nm², along the normal, as an ion from a plasma would", "aimed_at": "a point 0.1 Å from the highest Si atom", "series": "Other records change one of the energy, the projectile, the angle, the aim and the surface.", "method": "Born–Oppenheimer dynamics on r²SCAN forces from plane-wave PAW DFT in VASP, at a cutoff of 400 eV, with the PAW files O_GW_new, Si_GW and H_GW, the Γ point, Gaussian smearing of 0.08 eV and no dipole correction. Our script moved the atoms by velocity Verlet, with a varying time step. The slab was relaxed in r²SCAN, to forces of 0.12 eV/Å, and starts at rest, with no thermal or zero-point motion. The O arrives as a neutral atom with 5 eV far from the surface, and stands for an ion that has been neutralised on its way in. It starts spin-polarised, and the total spin is free to change. A lower spin is tried as it nears an atom, and is taken once it's the lower state, with the difference going into the projectile's motion. The atoms at the slab's back are on weak springs, with friction and a mass of at least 16 daltons, so that they take up the shock as a deep solid would. Atoms over 6.8 Å to the side of the first contact have a weaker friction, which takes up what would have spread sideways, unless the projectile has touched them or they're off their sites. Spin-polarised states are tried as atoms come loose. They're also tried every 70 steps while a bond is broken. If a trial's state is lower, and the atom or group that gains the moment is loose, that gets the difference back as motion, having been pulled back by too high a state. Otherwise the difference is lost. Whatever comes clear of the slab is taken out of the cell, and its energy is corrected for the rest of its way by calculating it and the slab apart. The run ends 60 fs after the last atom had 1 eV or was on its way out, or at a limit of time or steps. It goes on for up to 510 fs after the hardest collision while a halogen, or a projectile heavier than He, is driven in and most of the energy is potential, since it may then rebound. If a bond has changed, an atom other than H is over 2 Å from its place, or the slab has gained or lost an atom, it's then relaxed with its back held, which is a sudden quench.", "surface": "The slab was cut from a glass that the learned potential PET-MAD-S 1.6 quenched from the melt, and that r²SCAN+rVV10 relaxed to zero stress. Its lower part is held, and the cut bonds there are capped with H or OH. That potential chose which silanols to condense, and annealed the top, and r²SCAN+rVV10 then chose among several forms. This is one patch of 1.5 nm² of one glass, whose sites differ from each other and from other patches'. It has strained small rings, and hollows about 5 Å deep. Its two silanols are a vicinal pair, with no hydrogen bond. One top Si is strongly flattened, and may be unusually reactive. For this impact it was repeated sideways, to 2 times the area. The cell is Si₅₈O₁₁₆H₁₆, over 290 Å², and 10.0 Å thick. Here only 38 atoms count as its back, and the rest are free.", "known_errors": "This is one trajectory, and no yield or mean. The first collision changes smoothly with the aim and the energy, but what leaves and what damage stays can change wholly with a shift of a few tenths of an Å, as a real surface's vibrations would bring. The surface is undamaged, where one under a plasma is soon disordered. The electrons stay in their ground state, so an ion's neutralisation energy and any heating of the electrons are left out. Along the part of its path that lies no more than 1 Å outside the slab, Lindhard and Scharff's formula puts the projectile's loss to them at 0.2 eV (3% of its energy), which is only a rough guide for so slow an atom, and ignores the slab's gap, which should lessen it. A real atom needs spin–orbit coupling to change its total spin, and so may well keep it through a collision in which this one loses it. The usual cells' sizes and frictions were tested with the learned potential NEP89 and a ZBL repulsion, on 780 impacts of Ar at 25 to 75 eV on 13 surfaces, against cells of about 800 to 1,500 atoms, which for the amorphous ones were wider but no deeper. The projectile's fate was the same in 97%, and the energy that it kept differed by a mean 0.4% of the impact's. Where either cell lost an atom off its top, both lost as many in about 70%. The counts of broken bonds differed by 28% of their mean. This sort of impact hasn't been checked against measurements.", "depths": "Depths count down from the host's top, which is the highest atom of its own elements in the slab at rest, outside any loose molecule, and are negative above that. Bonds are judged by distance.", "first_atoms_near_the_line_of_flight_in_r²SCAN": [{"atom": "O", "depth_Å": 0.0, "off_the_line_by_Å": 1.28, "bonded_to": "1 Si and 1 H", "its_shortest_bond_Å": 0.97, "Bader_charge_e": -1.51}, {"atom": "H", "depth_Å": -0.15, "off_the_line_by_Å": 1.96, "bonded_to": "1 O", "its_shortest_bond_Å": 0.97, "Bader_charge_e": 0.72}, {"atom": "Si", "depth_Å": 0.97, "off_the_line_by_Å": 0.1, "bonded_to": "4 O", "its_shortest_bond_Å": 1.62, "Bader_charge_e": 3.21}, {"atom": "O", "depth_Å": 0.55, "off_the_line_by_Å": 1.53, "bonded_to": "2 Si", "its_shortest_bond_Å": 1.66, "Bader_charge_e": -1.6}], "the_hardest_collision": {"about": "The step with the greatest force on the projectile, before anything had left. Its potential energy counts from the slab at rest and the projectile far away, and is a single point in each method on r²SCAN's structures.", "fs": 33.9, "depth_Å": -0.48, "nearest_atom": "Si", "distance_Å": 1.45, "r²SCAN_force_eV_per_Å": 14.2, "the_projectile's_kinetic_energy_eV": 0.83, "potential_energy_eV": {"r²SCAN": 2.55, "r²SCAN+rVV10": 2.48, "PBEsol": 1.94, "RPBE": 2.8}, "the_methods'_spread": "0.86 eV, which is 17% of the impact's energy"}, "starting_structure": {"about": "36 atoms at and beneath the first contact, relaxed in r²SCAN. All places are in Cartesian Å, with x and y from the aim, and z from the host's top. The line of flight crosses x = y = 0 at z = -0.97.", "cell": [[11.864, 12.041, 0.0], [-12.232, 12.041, 0.0], [0.0, 0.0, 24.0]], "r²SCAN_gap_on_these_k-points_eV": 5.86, "atoms": ["H 0.15 -1.95 0.15", "O 0.62 -1.12 0.00", "O -4.28 0.32 -0.36", "H -4.22 1.28 -0.50", "O 0.68 1.37 -0.55", "O -3.68 -2.16 -0.64", "O -2.69 -4.56 -0.69", "O -1.71 -0.21 -0.81", "Si -0.09 -0.03 -0.97", "O 3.04 3.17 -1.00", "Si -3.26 -0.65 -1.16", "Si -3.99 -3.67 -1.21", "Si 1.74 2.24 -1.49", "O -1.26 5.05 -1.60", "O 0.74 3.30 -2.20", "O 2.42 1.05 -2.39", "O 0.22 -0.27 -2.58", "O -1.36 -4.80 -2.70", "Si -0.22 4.47 -2.77", "O -3.43 -0.49 -2.79", "O -4.22 -3.36 -2.79", "Si 1.68 -0.12 -3.28", "O 2.29 -1.66 -3.39", "O 2.58 -4.38 -3.60", "Si -3.84 0.62 -3.90", "O -1.13 3.86 -3.97", "O -2.63 1.71 -3.98", "Si -1.08 -4.12 -4.14", "O 0.27 -3.23 -4.16", "Si 1.88 -3.02 -4.22", "O 4.42 0.78 -4.38", "Si -2.53 3.24 -4.48", "O -2.35 -3.16 -4.55", "O 1.80 0.52 -4.79", "O -4.03 0.06 -5.41", "Si 3.24 0.75 -5.52"]}, "run_times": ["r²SCAN relaxation in VASP, 2 runs (190 atoms): 3,736 to 6,048 s each on 32 vCPUs (Intel Xeon).", "single points of a free atom or molecule in VASP, in several spin states (r²SCAN) (1 atoms): 85 s on 16 vCPUs (AMD EPYC).", "a leg of a r²SCAN trajectory in VASP, 6 runs (191 atoms): 5,154 to 10,048 s each on 32 vCPUs (AMD EPYC, Intel Xeon).", "single points in VASP (r²SCAN, r²SCAN+rVV10, PBEsol, RPBE), 2 runs (190 to 191 atoms): 674 to 1,551 s each on 32 vCPUs (AMD EPYC, Intel Xeon).", "single points of a free atom or molecule in VASP, in several spin states (r²SCAN, r²SCAN+rVV10, PBEsol, RPBE) (1 atoms): 234 s on 16 vCPUs (AMD EPYC).", "r²SCAN single point in VASP, with Bader's charges by critic2 (190 atoms): 335 s on 32 vCPUs (AMD EPYC)."]}